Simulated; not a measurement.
{"film": "amorphous In–Sn–Zn oxide (In:Sn:Zn = 1:1:1)", "defect": "an oxygen vacancy", "series": "Oxygen vacancies in amorphous In–Sn–Zn oxide (In:Sn:Zn = 1:1:1), from site to site", "method": "Plane-wave PAW DFT in our DFT code, at the one k-point (¼, ¼, ¼) and at the film's own fixed lattice. r²SCAN found the structures, with the middle of a smooth cutoff at 330 eV in the searches and then at 540 eV. HSE06, DD-PBE0 and HISS are single points at those structures, at 510 eV. DD-PBE0 has 1/ε∞ = 0.256 of exact exchange, by the film's calculated ε∞, and HISS is a double range-separated hybrid. An even number of electrons was relaxed without spin, and then tested for a lower magnetic state in r²SCAN, but in the hybrids only at saddles with a narrow gap. \"HSE06, relaxed\" is no single point, but has each structure converged again in HSE06. At each charge DFT relaxed starting structures about the site, and for a full shell that stayed there a learned potential proposed more. The lowest form at the site was taken, which needn't be the lowest in the cell. Where hops were searched, it then settled, step by step, into any lower minimum that it reaches with its electrons kept, either over less than 0.2 eV or, if that minimum is no hop away, by a way no higher than its lowest hop. Values are for the settled form unless they say otherwise. A vacancy lies at that O site of the perfect film which is left over when all O are matched to those by the least movement, so it can move while trapped electrons stay on some of the same metals. An ionised one often settles at another site, and its main level then includes that move. Annealing, which wasn't done, would let an ionised one find lower sites and the glass close up further about it, and so raise its levels. Where no other start held two electrons, some moved metals or an O by 1 to 3 Å to make room for them, and how fast such a form arises is unknown. A hop moves an O or H by over 1.5 Å to another site, or changes what an H is bonded to. It keeps any trapped electrons at every minimum and saddle on its way, and in r²SCAN has a barrier back of at least 0.15 eV. Its barrier is r²SCAN's highest saddle over the start, with no zero-point energy or correction for images. Where it has several, those within 0.1 eV of that one were tested too, and some lower ones, as where its prefactor is large. Its rate adds the waiting time over any of them that lengthens the wait by a quarter or more in some method. An untested one may still be the slowest. A rate is along that one way, and counts no time in any minimum but the start. A hop's end may fall further. A single hop may be undone, so these aren't the activation energies of diffusion. Climbing-image nudged elastic bands (NEBs) ran towards the likeliest neighbouring minima. A saddle was sought at each hump, and any that converged was relaxed down both sides, until saddles, or NEBs with no hump, joined the two ends, or a few rounds had run. The lowest hops found are given, with each sort of end in turn. Rates are from harmonic transition-state theory with quantum modes and no thermal expansion, times Skodje and Truhlar's tunnelling factor for a parabolic barrier. A prefactor is one saddle's rate divided by exp(−barrier/kT), so it includes the zero-point energy, which the barrier leaves out. Every method's rate has r²SCAN's prefactor, in which any other mode within 15 cm⁻¹ of zero counts as 15. The modes are the whole cell's, at the lower cutoff. Structures and charges are r²SCAN's. A metal counts as bonded to O and to H within 2.65 and 2.45 Å for In, 2.6 and 2.35 Å for Sn and 2.5 and 2.25 Å for Zn. A bond to O is broken or made if it passes that by 0.15 Å on both sides. Coordinates are in Å from the O, the vacant site, the H or the middle of two H.", "film's_making": "The film is modelled by 6 cubic and periodic cells of 150 atoms, with no surface and no hydrogen of their own. They're fully oxidised (In at +3, Sn at +4, Zn at +2), so no cation dopes them, and they have no carriers. A learned potential cooled each from a melt, at 30 K/ps from 1,900 to 700 K, at no pressure. Its cations began mixed at random, and cells so small can't show whether they would separate. 1 more of this film's cells was dropped for beginning to crystallise. r²SCAN relaxed the cells to zero pressure, though a cube keeps a shear stress, mostly of 1 to 2 GPa, and aged them: it put a vacancy (neutral, and +2) or a proton at each O, or a hydride beside each metal atom, relaxed, undid that and relaxed again, and kept forms that were over 0.04 eV lower with no O–O or metal–metal bond. A wider search can still find lower ones. A sputtered or ALD film isn't made so, and its structure may differ.", "known_errors": "A random sample of defects was repeated, across some tens of amorphous oxides of In or Sn with various other cations. At the same structures, 55 r²SCAN barriers differed in VASP by 0.04 eV (root mean square; 5% of their mean). Against the RPA at the same structures, 227 barriers differed by 14% of their mean in r²SCAN, 8% in HSE06, 7% in DD-PBE0 and 18% in HISS (root mean squares). On average r²SCAN's were 7% lower, and HISS's 7% higher. The following tests are of the same methods in amorphous In–Ga–Zn oxides, and not in this film. At 34 sites r²SCAN's search was repeated with twice the effort and another seed. Of their 50 lowest barriers, 37 stayed within 0.05 eV. The rest moved by a median of 24%, and three several-fold, mostly as the defect began in another form. At the full cutoff and with opposite finite differences, 12 hops' r²SCAN prefactors moved by 0.08 of a decade (root mean square; 20%), but the harmonic approximation itself wasn't tested. Converged again in cells eight times as large, in r²SCAN at the lower cutoff, 61 barriers moved by 0.10 eV (root mean square; 12% of their mean), and most where the defect rearranges the film widely. Nine more had saddles whose filled level lay over r²SCAN's conduction edge or within 0.3 eV of it, and at least four of those ionised. Even with their electrons kept at the defect, the nine fell by 25% on average (17% in HSE06 at those structures), and two by over 75%. ", "lab_check": "Nothing that this method gives for defects in this film has been checked against measurements. Against six measured amorphous oxides with Sn or Mg, HSE06's gaps were on average 31% too narrow, and HISS's and DD-PBE0's 12 and 15% off (root mean squares). What follows is of the same method in oxides of In, Ga and Zn alone. We found no measured barrier or rate that is known to be this defect's, so these values are unchecked. Models of films' anneals and transistors' drift that were built on like calculations have missed their tests against measurements.", "cell": {"atoms": "In20 Sn20 Zn20 O90", "side_Å": 12.37, "film's_density_g/cm³": 6.49}, "site": "cell 1, site 87 (InSn3), an O that was chosen at random, apart from its cell's others", "charges": [{"charge": "+2", "start": {"vacant_O_site_in_the_perfect_film,_which_isn't_the_chosen_one": {"its_metals_(and_how_many_O_each_has)": "Sn at 1.98 Å (6 O), In at 2.15 Å (6 O), In at 2.34 Å (6 O)", "Bader_charge_e": -1.27, "electron's_potential_energy_over_the_mean_at_O_eV": 0.22}}, "search": "19 relaxations at neighbouring places, 43 NEBs and 49 saddles", "hops": [{"hop": "the vacancy moves", "saddles_on_the_way": 2, "film's_change": {"furthest_move": "O by 2.35 Å", "move_over_0.5_Å": "2 O and 1 Zn", "bonds_broken": "1 In–O, 2 Sn–O and 2 Zn–O", "bonds_made": "2 Sn–O and 2 Zn–O"}, "saddle": {"its_unstable_mode_moves_most": "O", "moving_O's_metals": "Sn at 1.96 Å (5 O), In at 2.13 Å (6 O)", "atoms_within_3.5_Å_of_the_moving_O_xyz": "O 0.00 0.00 0.00; Sn -0.64 1.56 -1.00; In 0.79 -1.85 0.71; In 2.35 0.68 1.40; O 1.10 -0.52 2.59; O -1.68 2.47 0.58; O -2.16 0.19 2.23; O 0.71 1.65 -2.55; Sn -2.57 -1.49 1.10; O 0.21 -3.02 -0.95; O -0.92 -2.42 1.82; O 2.57 -0.07 -1.86; O 2.80 -1.41 0.61; Zn -0.49 0.23 3.34; O -2.30 1.43 -2.10; O 0.44 3.34 -0.70", "imaginary_wavenumber_cm⁻¹": 138}, "end": {"metals_about_the_emptied_site": "In2Sn"}, "end_over_the_start_eV": {"r²SCAN": -0.05, "HSE06": -0.09, "DD-PBE0": -0.09, "HISS": -0.1}, "barrier_eV": {"r²SCAN": 0.57, "HSE06": 0.48, "DD-PBE0": 0.48, "HISS": 0.42}, "barrier's_range_across_methods": {"eV": 0.15, "percent_of_their_mean": 31}, "zero-point_change_eV": 0.02, "other_saddles_that_slow_it": [{"over_r²SCAN's_highest_eV": {"r²SCAN": -0.08, "HSE06": -0.14, "DD-PBE0": -0.15, "HISS": -0.24}, "imaginary_wavenumber_cm⁻¹": 93, "zero-point_change_eV": 0.04, "prefactor_THz": {"100 °C": 0.64, "250 °C": 0.78, "400 °C": 0.86}}], "rates": {"100 °C": {"prefactor_THz": 2.3, "log10_of_the_rate_per_second": {"r²SCAN": 4.6, "HSE06": 5.8, "DD-PBE0": 5.8, "HISS": 6.7}, "range_in_decades": 2.2}, "250 °C": {"prefactor_THz": 2.7, "log10_of_the_rate_per_second": {"r²SCAN": 6.8, "HSE06": 7.7, "DD-PBE0": 7.7, "HISS": 8.4}, "range_in_decades": 1.7}, "400 °C": {"prefactor_THz": 2.8, "log10_of_the_rate_per_second": {"r²SCAN": 7.9, "HSE06": 8.7, "DD-PBE0": 8.7, "HISS": 9.3}, "range_in_decades": 1.4}}, "notes": ["Its rates count the other saddle given too, while the barrier and the prefactor beside them are those of r²SCAN's highest alone. A height over it is from single points at both saddles, as the search left them, with spin tested only at a narrow gap."]}, {"hop": "the vacancy moves", "saddles_on_the_way": 3, "film's_change": {"furthest_move": "O by 2.19 Å", "move_over_0.5_Å": "6 O and 1 In", "bonds_broken": "3 In–O, 1 Sn–O and 1 Zn–O", "bonds_made": "2 In–O and 1 Sn–O"}, "saddle": {"its_unstable_mode_moves_most": "O", "moving_O's_metals": "Zn at 1.85 Å (5 O), Sn at 1.94 Å (5 O)", "atoms_within_3.5_Å_of_the_moving_O_xyz": "O 0.00 0.00 0.00; Zn -1.58 -0.92 -0.28; Sn 1.43 0.69 1.10; O 2.68 0.85 -0.53; O -2.21 0.84 -1.67; O -1.90 -1.14 1.97; O 0.22 1.61 2.57; In -1.61 2.55 -0.73; O 2.39 -0.53 2.31; O 0.05 3.39 0.17; O -1.10 -3.13 -0.73; O 1.92 -2.28 -1.75; O -0.49 -1.39 -3.17", "imaginary_wavenumber_cm⁻¹": 125}, "end": {"metals_about_the_emptied_site": "InSnZn"}, "end_over_the_start_eV": {"r²SCAN": -0.38, "HSE06": -0.48, "DD-PBE0": -0.48, "HISS": -0.53}, "barrier_eV": {"r²SCAN": 0.65, "HSE06": 0.49, "DD-PBE0": 0.48, "HISS": 0.28}, "barrier's_range_across_methods": {"eV": 0.36, "percent_of_their_mean": 76}, "zero-point_change_eV": 0.05, "rates": {"100 °C": {"prefactor_THz": 0.94, "log10_of_the_rate_per_second": {"r²SCAN": 3.3, "HSE06": 5.4, "DD-PBE0": 5.5, "HISS": 8.1}, "range_in_decades": 4.9}, "250 °C": {"prefactor_THz": 1.3, "log10_of_the_rate_per_second": {"r²SCAN": 5.9, "HSE06": 7.4, "DD-PBE0": 7.5, "HISS": 9.4}, "range_in_decades": 3.5}, "400 °C": {"prefactor_THz": 1.5, "log10_of_the_rate_per_second": {"r²SCAN": 7.3, "HSE06": 8.5, "DD-PBE0": 8.6, "HISS": 10.0}, "range_in_decades": 2.7}}}, {"hop": "the vacancy moves", "saddles_on_the_way": 3, "at_the_highest": "a rearrangement on the way", "film's_change": {"furthest_move": "O by 2.37 Å", "move_over_0.5_Å": "8 O, 2 In and 1 Zn", "bonds_broken": "2 In–O, 3 Sn–O and 3 Zn–O", "bonds_made": "6 In–O and 2 Zn–O"}, "saddle": {"its_unstable_mode_moves_most": "In", "moving_O's_metals": "Sn at 2.02 Å (5 O), In at 2.12 Å (6 O), In at 2.15 Å (5 O)", "atoms_within_3.5_Å_of_the_moving_O_xyz": "O 0.00 0.00 0.00; Sn -1.84 0.69 -0.47; In 0.07 -2.00 -0.70; In 1.68 0.65 -1.17; Zn -0.77 -0.93 2.19; O -1.51 -0.88 -2.00; O -2.48 0.11 1.28; O -1.36 2.36 0.67; O 1.13 -0.97 -2.39; Zn 0.43 2.39 1.49; O 2.10 1.62 1.11; O -0.38 1.00 2.79; O -0.90 -2.66 1.03; O 2.29 -2.11 -0.40; O 1.35 2.71 -1.18", "imaginary_wavenumber_cm⁻¹": 50}, "end": {"metals_about_the_emptied_site": "InSn3"}, "end_over_the_start_eV": {"r²SCAN": 0.5, "HSE06": 0.46, "DD-PBE0": 0.46, "HISS": 0.42}, "barrier_eV": {"r²SCAN": 0.72, "HSE06": 0.67, "DD-PBE0": 0.67, "HISS": 0.65}, "barrier's_range_across_methods": {"eV": 0.07, "percent_of_their_mean": 10}, "zero-point_change_eV": 0.03, "rates": {"100 °C": {"prefactor_THz": 0.3, "log10_of_the_rate_per_second": {"r²SCAN": 1.8, "HSE06": 2.4, "DD-PBE0": 2.4, "HISS": 2.7}, "range_in_decades": 1.0}, "250 °C": {"prefactor_THz": 0.36, "log10_of_the_rate_per_second": {"r²SCAN": 4.6, "HSE06": 5.1, "DD-PBE0": 5.1, "HISS": 5.3}, "range_in_decades": 0.7}, "400 °C": {"prefactor_THz": 0.38, "log10_of_the_rate_per_second": {"r²SCAN": 6.2, "HSE06": 6.6, "DD-PBE0": 6.6, "HISS": 6.7}, "range_in_decades": 0.5}}}], "notes": ["At the start, relaxing in HSE06 led to another structure, with a move of 1.1 Å, so that has no value."]}, {"charge": "0", "start": {"vacant_O_site_in_the_perfect_film": {"its_metals_(and_how_many_O_each_has)": "Sn at 2.15 Å (6 O), Sn at 2.22 Å (6 O), Sn at 2.24 Å (6 O), In at 2.52 Å (6 O)", "Bader_charge_e": -1.34, "electron's_potential_energy_over_the_mean_at_O_eV": -0.39}, "trapped_electrons": {"of_the_highest_filled_level": "Sn with 4 O has 25% (and gains 0.85 e)"}}, "search": "13 relaxations at neighbouring places, 15 NEBs and 19 saddles", "ionising": "It can give electrons to the conduction band. In r²SCAN the lowest such way found has its top 0.06 eV over the start. That is only an upper bound, and has no rate, since the band lies well over its true edge at this k-point.", "hops": "None with a converged saddle and its electrons trapped all the way was found within about 3.5 eV, which doesn't show that there is none.", "notes": ["The search went on past any minimum in which its electrons stayed on the same two metals, or in the same lone pair of a Sn, Sb or Ge, and counted that as its own site."]}], "note_on_the_runs": "A run of rough relaxations has up to four, with the time of all and the steps of the longest.", "run_times": ["rough r²SCAN relaxations of a search, in our DFT code, 11 runs (149 atoms): 90 to 1,024 s each on 4 vCPUs (AMD EPYC, Intel Xeon).", "rough r²SCAN bands, with their saddles and descents, in our DFT code, 58 runs (149 atoms): 140 to 4,798 s each on 4 vCPUs (AMD EPYC, Intel Xeon).", "r²SCAN saddle search and single point, in our DFT code, 3 runs (149 atoms): 324 to 383 s each on 8 vCPUs (Intel Xeon).", "single points in HSE06, DD-PBE0, HISS, with the search for lower states, in our DFT code, 6 runs (149 atoms): 36 to 50 s each on one H100.", "HSE06 saddle search and single point, in our DFT code, 3 runs (149 atoms): 32 to 35 s each on one H100.", "r²SCAN relaxation and single point, in our DFT code, 4 runs (149 atoms): 150 to 887 s each on 8 vCPUs (AMD EPYC, Intel Xeon).", "HSE06 relaxation and single point, in our DFT code, 3 runs (149 atoms): 21 to 22 s each on one H100.", "the whole cell's rough r²SCAN force constants, by finite differences, in our DFT code, 6 runs (149 atoms): 134 to 184 s each on one H100.", "single points in r²SCAN, HSE06, DD-PBE0, HISS, with the search for lower states, in our DFT code, 4 runs (149 atoms): 37 to 39 s each on one H100."]}